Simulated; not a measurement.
{"formula": "Cs2B4O5(OH)4·H2O", "space_group": "P-1", "property": "Bader charges", "method": {"name": "r²SCAN, with Bader's analysis of the density", "program": "our DFT code", "known_error": "In our tests on over 100 crystals, our DFT code's and VASP's mean charges of an element differed by 0.01 e in the median, and by about 0.3 e at most, in perchlorates, where our DFT code's match a calculation with all the electrons."}, "notes": ["Sites are numbered by element in the order of the structure's list, and are given only where an element's atoms differ by 0.05 e or more.", "A Bader charge is not an oxidation state: in a salt it's usually smaller, and in an alloy it also counts how the atoms share the space.", "Our own script averages the atoms' charges, and gives any maximum of the density on a bond between two like atoms of a non-metal or metalloid to those atoms.", "The remaining notes are on the crystal's structure and ground state.", "The gap in r²SCAN is typically 20 to 30% too narrow, by our tests."], "values": {"mean_charges_e": {"Cs": 0.91, "H": 0.62, "B": 2.42, "O": -1.52}, "charges_of_unlike_sites_e": {"O1": -1.46, "O2": -1.64, "O3": -1.63, "O4": -1.43, "O5": -1.48, "O6": -1.62, "O7": -1.45, "O8": -1.62, "O9": -1.61, "O10": -1.27}, "mean_basin_volumes_Å3": {"Cs": 35.2, "H": 1.9, "B": 1.4, "O": 16.8}}, "structure": {"cell": {"a": 7.347, "b": 8.322, "c": 9.43, "alpha": 68.12, "beta": 86.52, "gamma": 75.7}, "sites": [["Cs", "2i", 0.0905, 0.1136, 0.2152], ["Cs", "2i", 0.2032, 0.5817, 0.1908], ["H", "2i", 0.0943, 0.7411, 0.4831], ["H", "2i", 0.348, 0.6508, 0.8074], ["H", "2i", 0.3654, 0.6323, 0.5205], ["H", "2i", 0.3723, 0.9294, 0.0483], ["H", "2i", 0.4666, 0.1977, 0.3754], ["H", "2i", 0.482, 0.9071, 0.7385], ["B", "2i", 0.166, 0.2384, 0.5781], ["B", "2i", 0.2848, 0.1202, 0.8463], ["B", "2i", 0.3102, 0.42, 0.8141], ["B", "2i", 0.471, 0.2648, 0.6422], ["O", "2i", 0.0243, 0.2785, 0.4705], ["O", "2i", 0.1364, 0.1576, 0.7292], ["O", "2i", 0.2424, 0.2759, 0.8977], ["O", "2i", 0.2738, 0.9582, 0.972], ["O", "2i", 0.2755, 0.5623, 0.8622], ["O", "2i", 0.3302, 0.283, 0.5248], ["O", "2i", 0.346, 0.7386, 0.426], ["O", "2i", 0.4111, 0.4273, 0.6857], ["O", "2i", 0.4708, 0.1067, 0.7771], ["O", "2i", 0.4979, 0.21, 0.2707]], "relaxed_in": "r²SCAN", "starting_structure": "a guess, made by putting other elements into another crystal's structure, and relaxing or resizing it with learned potentials"}, "ground_state": {"method": "r²SCAN", "program": "our DFT code", "energy_above_hull_meV_per_atom": 0, "magnetic_order": "none"}, "run_times": {"this_property": ["Our DFT code, r²SCAN single point with Bader charges (44 atoms, 96 k-points): 35 s on 16 vCPUs (Intel Xeon)."]}}